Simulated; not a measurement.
{"material": "I4/mmm Ba₂PbO₄(001) on P6₃mc BeO(10-10)", "family": "junctions of semiconductors and insulators", "design": {"substrate": "BeO", "film": "Ba2PbO4", "fit": 1}, "method": "One abrupt interface between two stoichiometric slabs in vacuum, at 0 K, with the film strained to the substrate. Indices are on the axes of each space group's standard setting. Each crystal was relaxed beforehand in r²SCAN+rVV10 in VASP. The learned potential PET-MAD ranked its faces and endings, and with D3 chose the arrangement, and but for magnetic metals and some other magnets set the film's thinning and inner displacements and each slab's far face, which DFT holds as they are. r²SCAN+rVV10 in our DFT code (PAW, 480 eV, dipole correction) relaxed up to 6 Å on each side of the interface, and the same atoms of each slab alone, for up to three pairs of endings. The values are those of the pair with the highest work of separation less the cost of its two cuts, which is the potential's less what the bare slabs gain in DFT. Band edges are those of the unstrained bulk crystals in HSE06, plus any spin–orbit shift from r²SCAN in VASP, lined up by the atoms' potentials in each slab's middle, and followed to the interface along any field there.", "check_against_measurements": {"summary": "The valence offsets were compared with published measurements on 103 pairs, whatever face was measured, and the conduction offsets on 40, many of them derived from measured gaps. They were 0.91 and 0.93 eV off (root mean square). Half of the valence offsets were within 0.38 eV, but 19 missed by over 1 eV, and the worst by 3.9 eV. Sorted afterwards, those with a face that is said to be made neutral by a partly filled plane, or with a warning of a field, did no better than predicting no change, and those with a gap of over 6 eV were about 1.2 eV off. The work and the dipole are unchecked. About a fifth of the library was added after this comparison: most of its magnets, ordered alloys and semimetals, every crystal of over 24 atoms, and those with Pr, Nd or a noble gas.", "properties": {"valence offset": {"bar": "missed, with a mean error in a change of 0.92 eV, against a bar of 0.35 and 1.76 for predicting no change", "least_change_taken_as_resolved": "0.95 eV"}, "conduction offset": {"bar": "missed, with a mean error in a change of 0.70 eV, against a bar of 0.35 and 1.42 for predicting no change", "least_change_taken_as_resolved": "0.95 eV"}}}, "known_limit": "Our DFT code often warns that a k-mesh, which is shifted off Γ, lacks the crystal's symmetry. For 107 bulk crystals with that warning, the HSE06 gaps were within 0.1 eV of VASP's. Its effect on the slabs is untested.", "warnings": ["Nothing tests how far the two crystals would react in time, or whether this interface could be grown. Other faces, endings or oxygen contents can give very different values."], "substrate": {"formula": "BeO", "space_group": "P6_3mc", "lattice_lengths_A": [2.689, 2.689, 4.366], "face": "(10-10)", "cells_in_the_ending": 1, "outer_planes_before_relaxing": "BeO, BeO at 0.8 Å, BeO at 2.3 Å", "on_the_relaxed_bare_face": "each element's outermost atom lies at a depth of 0.0 Å for O and 0.2 Å for Be", "hse06_gap_eV": 9.59, "r2scan_rvv10_gap_without_spin_orbit_coupling_eV": 8.51, "spin_orbit_coupling_included": false, "bare_ionisation_energy_eV": 8.48, "bare_electron_affinity_eV": -1.11}, "film": {"formula": "Ba2PbO4", "space_group": "I4/mmm", "lattice_lengths_A": [4.31, 4.31, 13.245], "face": "(001)", "cells_in_the_ending": 1, "outer_planes_before_relaxing": "BaO, PbO₂ at 2.2 Å", "on_the_relaxed_bare_face": "each element's outermost atom lies at a depth of 0.0 Å for O, 0.3 Å for Ba and 2.1 Å for Pb", "note": "The lattice lengths are the unstrained crystal's, and the bare levels the strained film's.", "hse06_gap_eV": 2.41, "r2scan_rvv10_gap_without_spin_orbit_coupling_eV": 1.74, "spin_orbit_coupling_included": true, "bare_ionisation_energy_eV": 4.88, "bare_electron_affinity_eV": 2.47}, "fit": "3 cells of Ba₂PbO₄(001) on 5 of BeO(10-10), with [010] along [0001], in 58.7 Å² and 203 atoms; the film is strained by +4.0% and +1.3% in the plane and −1.5% along its normal", "values": {"valence_offset_eV": 0.82, "conduction_offset_eV": -6.36, "work_of_separation_J_per_m2": 1.47, "shortest_distance_across_A": 1.66, "interface_dipole_eV": -2.78, "alignment": "straddling (type I), with the lower conduction edge in Ba₂PbO₄ and the higher valence edge in Ba₂PbO₄"}, "standard_errors": {}, "definitions": {"valence_offset_eV": "The film's valence edge less the substrate's.", "conduction_offset_eV": "The film's conduction edge less the substrate's.", "work_of_separation_J_per_m2": "The energy to part the interface into two relaxed slabs, with the film still strained.", "shortest_distance_across_A": "The shortest distance between an atom of the substrate and one of the film.", "interface_dipole_eV": "How far joining raises the film's levels against the substrate's, from where a common vacuum level puts them."}, "search": ["the learned potential PET-MAD, with D3's dispersion, relaxed 32 placings, and has a work of separation of 1.60 J/m² for this one", "BeO ends, before relaxing and in one cell of its face, in BeO, BeO at 0.8 Å, BeO at 2.3 Å", "Ba₂PbO₄ ends, before relaxing and in one cell of its face, in BaO, PbO₂ at 2.2 Å"], "other_endings": [], "bonding": "shortest distance across 1.66 Å (O–Be, the film's atom first); contacts within 1.17 times their covalent radii and 0.7 Å of both atoms' shortest: O–Be 5.1 per nm² at 1.66–1.73 Å, Ba–O 10.2 per nm² at 2.48–3.19 Å, Ba–Be 5.1 per nm² at 2.91–3.13 Å", "structure": {"cell_A": [[0.0, 4.366, 0.0], [-13.443, 0.0, 0.0], [0.0, 0.0, 48.0]], "symbols": "Be O Be O Be O Be O Be O Be O Be O Be O Be O Be O Be O Be O Be O Be O Be O Be O Be O Be O Be O Be O Be O Be O Be O Be O Be O Be O Be O Be O Be O Be O Be O Be O Be O Be O Be O Be O Be O Be O Be O Be O Be O Be O Be O Be O Be O Be O Be O Be O Be O Be O Be O Be O Be O Be O Be O Be O Be O Be O Be O Be O Be O Be O Be O Be O Be O Be O Be O Be O Be O Be O O Ba Pb O O Ba O O Ba Pb O O Ba O O Ba Pb O O Ba O O Ba Pb O O Ba O O Ba Pb O O Ba O O Ba Pb O O Ba O O Ba Pb O O Ba O O Ba Pb O O Ba O O Ba Pb O O Ba O", "substrate_atoms": 140, "positions_from_the_learned_potential_A": [[-8.07, 4.23, 7.33], [-8.07, 2.74, 7.11], [-9.41, 2.2, 7.74], [-9.41, 0.54, 7.81], [-9.41, 4.35, 9.43], [-9.41, 2.72, 9.4], [-8.07, 2.19, 10.15], [-8.07, 0.54, 10.16], [-8.07, 4.37, 11.71], [-8.07, 2.72, 11.71], [-9.41, 2.18, 12.49], [-9.41, 0.53, 12.49], [-9.41, 4.37, 14.04], [-9.41, 2.72, 14.04], [-8.07, 2.18, 14.82], [-8.07, 0.53, 14.82], [-8.07, 4.37, 16.37], [-8.07, 2.72, 16.37], [-9.41, 2.18, 17.15], [-9.41, 0.53, 17.15], [-9.4, 0.0, 18.7], [-9.39, 2.72, 18.71], [-10.71, 2.17, 19.44], [-10.75, 0.54, 19.43], [-8.07, 0.0, 21.03], [-8.07, 2.71, 21.21], [-9.52, 2.1, 21.97], [-9.41, 0.53, 21.74], [-5.38, 4.23, 7.33], [-5.38, 2.74, 7.11], [-6.72, 2.2, 7.74], [-6.72, 0.54, 7.81], [-6.72, 4.35, 9.43], [-6.72, 2.72, 9.4], [-5.38, 2.19, 10.15], [-5.38, 0.54, 10.16], [-5.38, 4.37, 11.71], [-5.38, 2.72, 11.71], [-6.72, 2.18, 12.49], [-6.72, 0.53, 12.49], [-6.72, 4.37, 14.04], [-6.72, 2.72, 14.04], [-5.38, 2.18, 14.82], [-5.38, 0.53, 14.82], [-5.38, 4.37, 16.37], [-5.38, 2.72, 16.37], [-6.72, 2.18, 17.15], [-6.72, 0.53, 17.15], [-6.73, 0.0, 18.7], [-6.74, 2.72, 18.71], [-8.07, 2.17, 19.58], [-8.07, 0.53, 19.46], [-5.42, 4.36, 21.03], [-5.37, 2.72, 21.0], [-6.6, 2.1, 21.96], [-6.72, 0.53, 21.73], [-2.69, 4.23, 7.33], [-2.69, 2.74, 7.11], [-4.03, 2.2, 7.74], [-4.04, 0.54, 7.81], [-4.03, 4.35, 9.43], [-4.03, 2.72, 9.4], [-2.69, 2.19, 10.15], [-2.69, 0.54, 10.16], [-2.69, 4.37, 11.71], [-2.69, 2.72, 11.71], [-4.03, 2.18, 12.49], [-4.03, 0.53, 12.49], [-4.03, 4.37, 14.04], [-4.03, 2.72, 14.04], [-2.69, 2.18, 14.82], [-2.69, 0.53, 14.82], [-2.69, 4.37, 16.37], [-2.69, 2.72, 16.37], [-4.03, 2.18, 17.15], [-4.03, 0.53, 17.15], [-4.04, 0.0, 18.69], [-4.03, 2.71, 18.7], [-5.42, 2.17, 19.44], [-5.38, 0.54, 19.44], [-2.64, 0.01, 21.0], [-2.68, 2.72, 21.07], [-4.04, 2.06, 21.39], [-4.03, 0.57, 21.65], [-0.0, 4.23, 7.33], [-0.0, 2.74, 7.11], [-1.35, 2.2, 7.74], [-1.35, 0.54, 7.81], [-1.34, 4.35, 9.43], [-1.35, 2.72, 9.4], [-0.0, 2.19, 10.15], [-0.0, 0.54, 10.16], [-0.0, 4.37, 11.71], [-0.0, 2.72, 11.71], [-1.34, 2.18, 12.49], [-1.34, 0.53, 12.49], [-1.34, 4.37, 14.04], [-1.34, 2.72, 14.04], [-0.0, 2.18, 14.82], [-0.0, 0.53, 14.82], [-0.0, 4.37, 16.37], [-0.0, 2.72, 16.37], [-1.34, 2.18, 17.15], [-1.34, 0.53, 17.15], [-1.34, 0.01, 18.68], [-1.34, 2.72, 18.69], [-2.66, 2.18, 19.45], [-2.68, 0.54, 19.43], [-0.05, 0.0, 21.0], [-0.01, 2.72, 21.06], [-1.33, 2.09, 21.99], [-1.35, 0.52, 21.75], [-10.76, 4.23, 7.33], [-10.76, 2.74, 7.11], [-12.1, 2.2, 7.74], [-12.1, 0.54, 7.81], [-12.1, 4.35, 9.43], [-12.1, 2.72, 9.4], [-10.76, 2.19, 10.15], [-10.75, 0.54, 10.16], [-10.75, 4.37, 11.71], [-10.75, 2.72, 11.71], [-12.1, 2.18, 12.49], [-12.1, 0.53, 12.49], [-12.1, 4.37, 14.04], [-12.1, 2.72, 14.04], [-10.75, 2.18, 14.82], [-10.75, 0.53, 14.82], [-10.75, 4.37, 16.37], [-10.75, 2.72, 16.37], [-12.1, 2.18, 17.15], [-12.1, 0.53, 17.15], [-12.09, 0.0, 18.69], [-12.1, 2.71, 18.7], [-0.02, 2.18, 19.45], [-0.01, 0.54, 19.43], [-10.71, 4.36, 21.03], [-10.76, 2.72, 21.01], [-12.09, 2.06, 21.38], [-12.11, 0.57, 21.64], [-1.29, 2.25, 40.89], [-12.48, 0.06, 40.63], [-10.25, 2.25, 38.79], [-10.25, 0.06, 38.79], [-12.49, 2.24, 38.8], [-12.49, 0.06, 36.92], [-10.25, 2.25, 36.66], [-12.49, 0.06, 34.41], [-10.24, 2.24, 34.14], [-12.48, 0.06, 32.27], [-12.48, 2.24, 32.27], [-10.24, 0.06, 32.27], [-1.28, 2.24, 30.41], [-12.49, 0.06, 30.14], [-1.3, 2.26, 27.88], [-12.44, 0.05, 27.65], [-1.28, 2.23, 25.76], [-1.26, 0.06, 25.79], [-12.49, 2.18, 25.66], [-12.53, 4.33, 24.0], [-9.97, 2.41, 23.59], [-10.25, 2.25, 40.89], [-8.0, 0.06, 40.63], [-5.77, 2.25, 38.79], [-5.77, 0.06, 38.79], [-8.01, 2.24, 38.8], [-8.01, 0.06, 36.92], [-5.77, 2.25, 36.66], [-8.0, 0.06, 34.41], [-5.76, 2.24, 34.14], [-8.0, 0.06, 32.27], [-8.0, 2.24, 32.27], [-5.76, 0.06, 32.27], [-10.24, 2.24, 30.41], [-8.0, 0.06, 30.14], [-10.38, 2.26, 27.88], [-7.99, 0.04, 27.65], [-10.21, 2.24, 25.73], [-10.3, 0.06, 25.8], [-8.01, 2.21, 26.0], [-8.03, 0.03, 23.94], [-6.17, 2.41, 23.57], [-5.77, 2.25, 40.89], [-3.52, 0.06, 40.63], [-1.28, 2.25, 38.79], [-1.29, 0.06, 38.79], [-3.53, 2.24, 38.8], [-3.53, 0.06, 36.92], [-1.28, 2.25, 36.66], [-3.52, 0.06, 34.41], [-1.28, 2.24, 34.14], [-3.52, 0.06, 32.27], [-3.52, 2.24, 32.27], [-1.28, 0.06, 32.27], [-5.76, 2.24, 30.41], [-3.52, 0.06, 30.14], [-5.65, 2.26, 27.86], [-3.58, 0.05, 27.63], [-5.8, 2.24, 25.7], [-5.7, 0.06, 25.77], [-3.53, 2.18, 25.64], [-3.4, 4.33, 23.98], [-1.3, 2.45, 23.58]], "relaxed_positions_A": [[-8.07, 4.23, 7.33], [-8.07, 2.74, 7.11], [-9.41, 2.2, 7.74], [-9.41, 0.54, 7.81], [-9.41, 4.35, 9.43], [-9.41, 2.72, 9.4], [-8.07, 2.19, 10.15], [-8.07, 0.54, 10.16], [-8.07, 4.37, 11.71], [-8.07, 2.72, 11.71], [-9.41, 2.18, 12.49], [-9.41, 0.53, 12.49], [-9.41, 4.37, 14.04], [-9.41, 2.72, 14.04], [-8.07, 2.18, 14.82], [-8.07, 0.53, 14.82], [-8.07, 4.37, 16.37], [-8.07, 2.72, 16.37], [-9.41, 2.18, 17.15], [-9.41, 0.53, 17.15], [-9.4, 0.0, 18.7], [-9.39, 2.72, 18.72], [-10.72, 2.18, 19.44], [-10.75, 0.54, 19.44], [-8.07, 0.0, 21.04], [-8.07, 2.71, 21.23], [-9.52, 2.1, 21.96], [-9.41, 0.54, 21.75], [-5.38, 4.23, 7.33], [-5.38, 2.74, 7.11], [-6.72, 2.2, 7.74], [-6.72, 0.54, 7.81], [-6.72, 4.35, 9.43], [-6.72, 2.72, 9.4], [-5.38, 2.19, 10.15], [-5.38, 0.54, 10.16], [-5.38, 4.37, 11.71], [-5.38, 2.72, 11.71], [-6.72, 2.18, 12.49], [-6.72, 0.53, 12.49], [-6.72, 4.37, 14.04], [-6.72, 2.72, 14.04], [-5.38, 2.18, 14.82], [-5.38, 0.53, 14.82], [-5.38, 4.37, 16.37], [-5.38, 2.72, 16.37], [-6.72, 2.18, 17.15], [-6.72, 0.53, 17.15], [-6.73, 0.0, 18.7], [-6.74, 2.72, 18.72], [-8.07, 2.17, 19.58], [-8.07, 0.53, 19.47], [-5.42, 4.37, 21.04], [-5.37, 2.73, 21.01], [-6.6, 2.1, 21.95], [-6.72, 0.54, 21.74], [-2.69, 4.23, 7.33], [-2.69, 2.74, 7.11], [-4.03, 2.2, 7.74], [-4.04, 0.54, 7.81], [-4.03, 4.35, 9.43], [-4.03, 2.72, 9.4], [-2.69, 2.19, 10.15], [-2.69, 0.54, 10.16], [-2.69, 4.37, 11.71], [-2.69, 2.72, 11.71], [-4.03, 2.18, 12.49], [-4.03, 0.53, 12.49], [-4.03, 4.37, 14.04], [-4.03, 2.72, 14.04], [-2.69, 2.18, 14.82], [-2.69, 0.53, 14.82], [-2.69, 4.37, 16.37], [-2.69, 2.72, 16.37], [-4.03, 2.18, 17.15], [-4.03, 0.53, 17.15], [-4.04, 0.0, 18.7], [-4.03, 2.71, 18.71], [-5.42, 2.17, 19.44], [-5.38, 0.54, 19.44], [-2.64, 0.01, 21.01], [-2.68, 2.72, 21.09], [-4.04, 2.07, 21.41], [-4.03, 0.57, 21.66], [-0.0, 4.23, 7.33], [-0.0, 2.74, 7.11], [-1.35, 2.2, 7.74], [-1.35, 0.54, 7.81], [-1.34, 4.35, 9.43], [-1.35, 2.72, 9.4], [-0.0, 2.19, 10.15], [0.0, 0.54, 10.16], [0.0, 4.37, 11.71], [0.0, 2.72, 11.71], [-1.34, 2.18, 12.49], [-1.34, 0.53, 12.49], [-1.34, 4.37, 14.04], [-1.34, 2.72, 14.04], [0.0, 2.18, 14.82], [0.0, 0.53, 14.82], [0.0, 4.37, 16.37], [0.0, 2.72, 16.37], [-1.34, 2.18, 17.15], [-1.34, 0.53, 17.15], [-1.34, 0.01, 18.68], [-1.34, 2.72, 18.7], [-2.66, 2.18, 19.46], [-2.68, 0.54, 19.44], [-0.05, 0.01, 21.02], [-0.01, 2.72, 21.08], [-1.33, 2.09, 22.0], [-1.35, 0.52, 21.78], [-10.76, 4.23, 7.33], [-10.76, 2.74, 7.11], [-12.1, 2.2, 7.74], [-12.1, 0.54, 7.81], [-12.1, 4.35, 9.43], [-12.1, 2.72, 9.4], [-10.76, 2.19, 10.15], [-10.75, 0.54, 10.16], [-10.75, 4.37, 11.71], [-10.75, 2.72, 11.71], [-12.1, 2.18, 12.49], [-12.1, 0.53, 12.49], [-12.1, 4.37, 14.04], [-12.1, 2.72, 14.04], [-10.75, 2.18, 14.82], [-10.75, 0.53, 14.82], [-10.75, 4.37, 16.37], [-10.75, 2.72, 16.37], [-12.1, 2.18, 17.15], [-12.1, 0.53, 17.15], [-12.09, 0.0, 18.7], [-12.1, 2.71, 18.71], [-0.03, 2.18, 19.46], [-0.01, 0.54, 19.45], [-10.71, 4.37, 21.04], [-10.76, 2.73, 21.02], [-12.09, 2.07, 21.4], [-12.1, 0.58, 21.66], [-1.3, 2.24, 40.89], [-12.5, 0.05, 40.63], [-10.26, 2.24, 38.79], [-10.26, 0.05, 38.8], [-12.5, 2.23, 38.8], [-12.5, 0.05, 36.92], [-10.26, 2.24, 36.66], [-12.5, 0.05, 34.41], [-10.25, 2.23, 34.14], [-12.5, 0.05, 32.27], [-12.49, 2.23, 32.27], [-10.26, 0.05, 32.27], [-1.29, 2.23, 30.41], [-12.5, 0.05, 30.14], [-1.31, 2.25, 27.88], [-12.45, 0.03, 27.63], [-1.29, 2.21, 25.77], [-1.28, 0.04, 25.82], [-12.5, 2.16, 25.69], [-12.56, 4.31, 24.01], [-9.98, 2.42, 23.6], [-10.26, 2.24, 40.89], [-8.01, 0.05, 40.63], [-5.78, 2.24, 38.79], [-5.78, 0.05, 38.8], [-8.02, 2.23, 38.8], [-8.02, 0.05, 36.92], [-5.78, 2.24, 36.66], [-8.02, 0.05, 34.41], [-5.77, 2.23, 34.14], [-8.01, 0.05, 32.27], [-8.01, 2.23, 32.27], [-5.77, 0.05, 32.27], [-10.25, 2.23, 30.41], [-8.02, 0.05, 30.14], [-10.38, 2.25, 27.88], [-8.0, 0.02, 27.63], [-10.22, 2.22, 25.73], [-10.31, 0.05, 25.81], [-8.02, 2.2, 25.99], [-8.03, 0.02, 23.95], [-6.15, 2.41, 23.59], [-5.78, 2.24, 40.89], [-3.53, 0.05, 40.63], [-1.3, 2.24, 38.79], [-1.3, 0.05, 38.8], [-3.54, 2.23, 38.8], [-3.54, 0.05, 36.92], [-1.29, 2.24, 36.66], [-3.53, 0.05, 34.41], [-1.29, 2.23, 34.14], [-3.53, 0.05, 32.27], [-3.53, 2.23, 32.27], [-1.29, 0.05, 32.27], [-5.77, 2.23, 30.41], [-3.53, 0.05, 30.14], [-5.66, 2.25, 27.86], [-3.59, 0.04, 27.62], [-5.81, 2.22, 25.7], [-5.72, 0.05, 25.79], [-3.54, 2.16, 25.66], [-3.39, 4.32, 23.98], [-1.3, 2.46, 23.61]], "largest_force_eV_per_A": 0.014}, "run_times": ["structure search with the learned potential PET-MAD and D3 (203 atoms): 628 s on 16 vCPUs (AMD EPYC).", "r²SCAN+rVV10 potentials and edges of a bulk crystal in our DFT code, 2 runs (4 to 7 atoms): 3 to 9 s each on 16 vCPUs (AMD EPYC, Intel Xeon).", "HSE06 band edges of a bulk crystal in our DFT code, 2 runs (4 to 7 atoms): 4 to 12 s each on 16 vCPUs (AMD EPYC, Intel Xeon).", "r²SCAN+rVV10 relaxation of a slab in our DFT code, 3 runs (63 to 203 atoms): 114 to 479 s each on 16 vCPUs (Intel Xeon).", "r²SCAN+rVV10 single point of a slab in our DFT code, 3 runs (63 to 203 atoms): 55 to 296 s each on 16 vCPUs (Intel Xeon)."]}